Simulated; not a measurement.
{"formula": "Mn2Ir5SnB2", "space_group": "P4/mbm", "property": "magnetic ground state among collinear orders", "method": {"name": "r²SCAN", "program": "dft", "known_error": "On metals of V to Ni other than oxides and halides in our tests, it told rightly whether a magnet has a net moment or is an antiferromagnet in 82 of 96, made strong magnets' net moments 14% too large on average, and gave moments to 13 of 22 that have no magnetic order. Its competing phases and elements may have used any of our builds. Put on one zero, their energies agreed within 0.13 meV per atom in nine of ten, but about one magnetic run in fifty ended in another state."}, "notes": ["The moments are spins alone, and a site's is that within a sphere whose radius is about 0.4 of its atom's shortest bond.", "The values with spin–orbit coupling rest on a further run, with no atom moved and the spins started along c. All the others leave it out.", "Plain r²SCAN's moments in the antiferromagnetic metals that we tested were about right where the measured ones are large, but 1 to 2 μB too high where those are about 2 μB or less. Plain r²SCAN also gives moments, small or large, to many metals that have no magnetic order."], "caution": "Some of these results are doubtful; see the notes after them.", "structure": {"cell": {"a": 9.585, "c": 2.955}, "sites": [["Mn", "4g", 0.1769, 0.6769, 0], ["Ir", "2c", 0, 0.5, 0.5], ["Ir", "8j", 0.0726, 0.2222, 0.5], ["Sn", "2a", 0, 0, 0], ["B", "4g", 0.3777, 0.8777, 0]], "relaxed_in": "r²SCAN", "starting_structure": "a guess, made by putting other elements into a known structure and scaling its cell"}, "values": {"magnetic_order": "antiferromagnetic", "kind_of_order_is_decided_in_this_method": true, "net_moment_μB_per_formula_unit": 0.0, "site_moments_μB": {"Mn": [4.2, -4.2]}, "with_spin_orbit": {"sizes_of_spin_moments_μB": {"Mn": 4.2}}, "without_it_on_the_same_k_points": {"sizes_of_spin_moments_μB": {"Mn": 4.21}}, "list_of_orders": [{"order": "the ground state's order (spins opposed in all of the Mn–Mn pairs at 2.97 Å, none at 4.78 Å, none at 4.99 Å and none at 7.06 Å)", "energy_meV_per_magnetic_atom": -79}, {"order": "spins opposed in none of the Mn–Mn pairs at 2.97 Å, none at 4.78 Å, all at 4.99 Å and none at 7.06 Å", "energy_meV_per_magnetic_atom": -42}, {"order": "spins opposed in none of the Mn–Mn pairs at 2.97 Å, all at 4.78 Å, half at 4.99 Å and all at 7.06 Å", "energy_meV_per_magnetic_atom": -40}, {"order": "spins opposed in all of the Mn–Mn pairs at 2.97 Å, none at 4.78 Å, half at 4.99 Å and all at 7.06 Å", "energy_meV_per_magnetic_atom": -34}, {"order": "parallel spins", "energy_meV_per_magnetic_atom": 0}]}, "ground_state": {"method": "r²SCAN", "program": "dft", "energy_above_hull_meV_per_atom": 23}, "notes_on_the_results": {"notes": ["By their coarse meshes of k-points, the list's energies can be several meV off.", "Spins are opposed in all of the Mn–Mn pairs at 2.95 Å. The spins form alternating (001) layers, 3.0 Å apart.", "This is the lowest state found from 11 collinear starts. The list's distances and energies, per Mn, are from rougher runs with fewer k-points, on the structure relaxed from parallel spins. With the two compared states relaxed and with the full k-points, this state lies 84 meV per Mn below parallel spins. The list leaves out further states, from −28 up."]}}